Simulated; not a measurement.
{"formula": "RaSrGdBiO6", "space_group": "C2/c", "property": "Bader charges", "method": {"name": "r²SCAN, with Bader's analysis of the density", "program": "our DFT code", "known_error": "In our tests on over 100 crystals, our DFT code's and VASP's mean charges of an element differed by 0.01 e in the median, and by about 0.3 e at most, in perchlorates, where our DFT code's match a calculation with all the electrons."}, "notes": ["A Bader charge is not an oxidation state: in a salt it's usually smaller, and in an alloy it also counts how the atoms share the space.", "Our own script averages the atoms' charges, and gives any maximum of the density on a bond between two like atoms of a non-metal or metalloid to those atoms.", "The values leave out spin–orbit coupling.", "The remaining notes are on the crystal's structure and ground state.", "Nearly all the compounds of Ra from which the hull is built are copies of like elements' compounds, so a missing competing phase is likelier than usual.", "The gap in r²SCAN is typically 20 to 30% too narrow, by our tests.", "r²SCAN can choose the wrong magnetic order, or give one to a crystal that really has none."], "caution": "The crystal's structure or ground state is in some doubt; see the notes after the results.", "values": {"mean_charges_e": {"Ra": 1.61, "Sr": 1.65, "Gd": 2.13, "Bi": 2.58, "O": -1.33}, "mean_basin_volumes_Å3": {"Ra": 25.6, "Sr": 18.1, "Gd": 14.1, "Bi": 12.3, "O": 15.0}}, "structure": {"cell": {"a": 8.595, "b": 8.636, "c": 8.617, "beta": 90.08}, "sites": [["Ra", "4e", 0, 0.5087, 0.25], ["Sr", "4e", 0, 0.0122, 0.25], ["Gd", "4c", 0.25, 0.25, 0], ["Bi", "4d", 0.25, 0.25, 0.5], ["O", "8f", 0.0104, 0.2136, 0.546], ["O", "8f", 0.2023, 0.2359, 0.2597], ["O", "8f", 0.2224, 0.4912, 0.4986]], "relaxed_in": "r²SCAN", "starting_structure": "a guess, made by putting other elements into another crystal's structure, with its cell estimated from like compounds, by learned potentials and a fit to DFT's volumes"}, "ground_state": {"method": "r²SCAN", "program": "our DFT code", "energy_above_hull_meV_per_atom": 27, "magnetic_order": "antiferromagnetic", "kind_of_order_is_decided_in_this_method": false}, "notes_on_the_results": {"notes": ["The remaining notes are on the crystal's structure and ground state.", "The crystal's relaxation began in space group P-1 with 20 atoms in the primitive cell, and ended within 0.03 Å of the higher symmetry of space group C2/c.", "The magnetic order is undecided, since the lowest states are too close to rank with confidence.", "The gap depends on the order: in r²SCAN and on the same k-points, another state, with a net moment of 7.0 μB per formula unit, has a gap that is 0.12 eV narrower."]}, "run_times": {"this_property": ["Our DFT code, r²SCAN single point with Bader charges (20 atoms, 108 k-points, spin-polarised): 77 s on 16 vCPUs (Intel Xeon)."]}}